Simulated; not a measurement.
{"capacitor": "A film of polar (Pca2₁) Hf₀.₅Zr₀.₅O₂ (001), 8 cation planes thick, at the polar bulk's lattice, between Nb(110) electrodes, polarised upwards, with one O moved from the film's outermost layer into the electrode at the top face", "model": "It's a periodic stack at 0 K, which starts as one domain with abrupt, coherent interfaces, though the search may move their outermost anions. One slab of the electrode joins the film's top to the next image's bottom, which shorts the capacitor. The cell's area is 79.2 Å², each plane has 6 of the film's cations, and the electrodes are strained onto it. The alloy is one ordered arrangement, with the same composition in every layer, so its gap can differ from a random alloy's. Unless a change is named, the film starts stoichiometric, with each face ending in half of a plane of O, one for each outermost cation. Polarisation is counted from the cubic fluorite's, with every O kept between its two planes of cations.", "method": "Plane-wave PAW DFT in VASP 6.6.1 at 520 eV, with 2 irreducible k-points, Gaussian smearing of 0.15 eV and no spin. For each face the learned potential PET-MAD proposed structures, from a basin-hopping search of the registry and the outermost atoms' places, at one orientation of the electrode. Where it found several low ones, they were ranked by three DFT steps each, in a film of 6 cation planes whose middle was held as in the bulk. The whole stack's atoms and its third cell vector were then relaxed in r²SCAN+rVV10, with PET-MAD proposing the steps. Every other method is a single point on that structure. In that relaxed stack PET-MAD tried 18 anions to take and 24 places for the atom. After three DFT steps its best starts had 0.00 eV and 0.02 eV over the one that was relaxed in r²SCAN+rVV10, as a neutral cell. The defect repeats every 79 Å² (1.3×10¹⁴ cm⁻²), with its nearest image 5.2 Å away. A defect can trade electrons with the electrodes, and a charged one is then a sheet of charge, which can cost more than a dilute one would. No atom enters or leaves the cell. Where atoms took each other's sites, the defect is given where it ended. The emptied site is carried with the cation planes beside it. The bands' shifts are those of the electrostatic potential at the cations. A barrier is the distance from the Fermi level to the film's band edge, extrapolated to its outermost cations along the straight line of the electrostatic potential at its middle's atoms, whose slope is the field. In a polar (001) fluorite that line is fitted with a tail from each face, which falls to 31% a plane, so its field is the one that the middle would have without the faces' distortions. r²SCAN+rVV10's edges are those of a crystal that repeats the film's middle, on a Γ-centred mesh and without spin–orbit coupling. A layer's offset is null where it lacks a fifth or more of the bulk's anions. The outermost layer has the O on both sides of the outermost cations.", "known_errors": "Against measurements of which electrode takes more oxygen from Hf₀.₅Zr₀.₅O₂, three of four pairs are in the right order, which just misses our mark. TiN rightly comes before RuO₂, Mo and Pt, but W wrongly comes after Pt, by 0.3 eV (9%). Faces of nearly the same energy can have very different barriers, and the search can miss a lower one. Between HfO₂, Hf₀.₅Zr₀.₅O₂ and ZrO₂ on one electrode, beyond the usual shift between those films, 30% of the barriers differed by over 0.25 eV (14% of their mean), and the worst by 2.5 eV, which can reverse the change on switching. So such a difference may come from the face that was found, and not from the film or electrode.", "numerical_checks": "The relaxation took 4 DFT points, and left a largest force of 0.021 eV/Å. A single point with spin ended with no moment over 0.05 µB.", "the_film's_bulk": {"lattice": "stress-free", "atoms_in_its_cell": 12, "that_cell's_r²SCAN+rVV10_edges_A": [5.245, 5.035, 5.057], "angles_deg": [90.0, 90.0, 90.0], "gaps_eV": {"r²SCAN+rVV10": 4.59, "PBEsol": 4.03, "LDA": 3.97, "RPBE": 4.14, "TASK": 5.33, "HSE06": 5.75}, "the_polar_phase's_r²SCAN+rVV10_polarisation_across_the_film_uC_per_cm2": 54.7, "its_PBEsol_optical_permittivity": 5.22}, "the_electrodes": {"crystal": "bcc Nb", "face": "Nb(110)", "r²SCAN+rVV10_bulk_a_b_c_A": [3.295, 3.295, 3.295], "principal_strains_to_fit_the_film_percent": [-2.3, -4.0], "atomic_planes": 5, "atoms_in_its_first_plane": {"Nb": 11}}, "energy_to_make_it_eV": {"r²SCAN+rVV10": 0.79, "PBEsol": 0.66, "LDA": 0.56, "RPBE": 0.93, "the_methods_agree_in_sign": "yes", "PBEsol_on_a_finer_k-mesh": 0.71}, "without_the_defect": {"outcome": "It stays polar, with 98% of the bulk's polarisation across its middle.", "r²SCAN+rVV10_barriers_at_the_bottom_and_top_eV": {"for_electrons": [1.07, 1.01], "for_holes": [3.56, 3.62]}, "r²SCAN+rVV10_upward_field_MV_per_cm": -0.3}, "r²SCAN+rVV10_surroundings": {"the_emptied_site": {"height_above_the_bottom_cation_plane_A": 18.6, "its_nearest_atoms_before_A": "Hf 2.14; Nb 2.21; Zr 2.25; Nb 2.25; Nb 2.37; O 2.65; O 2.83; O 2.92", "and_after_A": "Nb 2.05; Hf 2.15; Nb 2.17; Zr 2.30; Nb 2.49; O 2.50; O 2.79; O 2.95"}, "the_moved_or_added_atom": {"height_above_the_bottom_cation_plane_A": 21.14, "its_nearest_atoms_A": "Nb 2.08; Nb 2.11; Nb 2.20; Nb 2.23; Nb 2.28; Nb 2.31", "Bader_charge_e": -1.37, "depth_past_the_electrode's_first_plane_of_metal_A": 1.04}, "electrons_that_the_electrode's_own_atoms_gain_at_the_bottom_and_top_by_Bader": [-0.04, -0.48], "cation_planes_from_the_bottom": {"height_A": [0.0, 2.5, 5.04, 7.56, 10.09, 12.61, 15.14, 17.51], "cations'_offset_above_their_layer's_anions_A": [null, 0.27, 0.28, 0.28, 0.29, 0.29, 0.29, null], "that_offset_in_the_bulk_A": [0.29, 0.29, 0.29, 0.29, 0.29, 0.29, 0.29, 0.29], "states_at_the_Fermi_level_per_eV_and_cation": [0.14, 0.0085, 0.00076, 9e-05, 0.00016, 0.0019, 0.02, 0.24], "cations'_mean_Bader_charge_e": [2.35, 2.67, 2.67, 2.67, 2.67, 2.67, 2.66, 2.08], "that_offset_without_the_defect_A": [null, 0.27, 0.28, 0.29, 0.29, 0.29, 0.3, null], "the_defect's_shift_of_the_bands_against_the_Fermi_level_eV": [0.01, 0.0, 0.0, 0.0, -0.01, -0.01, -0.03, 0.06]}}, "r²SCAN+rVV10_structure": {"formula": "O96Hf24Zr24Nb55", "cell_A": [[5.245, 0.0, 0.0], [0.005, 15.105, 0.0], [0.627, -2.952, 32.726]], "only_these_atoms_are_printed": "those within 4.5 Å of the defect", "the_emptied_site_x_y_z_A": [1.55, 6.91, 18.6], "atoms_x_y_z_A": "Hf 5.07 4.89 15.20; Zr 2.38 7.77 15.21; O 3.71 6.27 16.03; O 1.08 6.31 16.21; O 3.88 3.70 16.48; O 1.09 8.92 16.50; O 1.23 3.76 16.52; O 3.75 8.73 16.52; Hf 0.06 12.77 17.44; Hf 5.04 7.45 17.47; Zr 2.50 5.12 17.49; Zr 2.55 10.21 17.56; O 4.61 10.87 17.58; O 2.07 12.24 17.64; O 4.27 5.72 18.55; Nb 4.86 10.84 19.66; Nb 2.06 12.49 19.86; Nb 0.75 5.66 20.02; Nb 3.17 7.07 20.03; Nb 1.27 2.99 20.08; Nb 4.52 13.89 20.11; Nb 3.65 4.31 20.18; Nb 0.37 8.32 20.27; Nb 1.62 0.26 20.33; Nb 2.58 9.76 20.35; O 0.19 12.18 21.14; Nb 3.64 11.90 22.43; Nb 1.17 10.58 22.51; Nb 3.20 14.68 22.58; Nb 2.21 5.06 22.60; Nb 4.09 9.12 22.61; Nb 1.74 7.74 22.61; Nb 0.26 1.00 22.63; Nb 0.86 13.45 22.68; Nb 5.06 11.26 24.91; Nb 2.20 12.59 24.97; Nb 4.54 13.97 25.02"}, "run_times": ["r²SCAN+rVV10 relaxation of the film's bulk crystal in VASP (12 atoms): 974 s on 32 vCPUs (AMD EPYC).", "r²SCAN+rVV10, PBEsol, LDA, RPBE, TASK band edges of the film's bulk crystal in VASP (12 atoms): 110 s on 32 vCPUs (AMD EPYC).", "HSE06 band edges of the film's bulk crystal in VASP (12 atoms): 2,856 s on 32 vCPUs (AMD EPYC).", "r²SCAN+rVV10 Berry phases and PBEsol optical permittivity of the film's bulk crystal in VASP (12 atoms): 1,084 s on 32 vCPUs (AMD EPYC).", "r²SCAN+rVV10 relaxation of an electrode's bulk crystal in VASP (2 atoms): 360 s on 16 vCPUs (AMD EPYC).", "search for an interface's structure with the learned potential PET-MAD, 2 runs (127 atoms): 538 to 654 s each on 32 vCPUs (Intel Xeon).", "first relaxation of a capacitor with the learned potential PET-MAD, 8 runs (163 to 199 atoms): 22 to 30 s each on 8 vCPUs (AMD EPYC).", "r²SCAN+rVV10 relaxation of a capacitor in VASP, with steps from PET-MAD, 10 runs (163 to 199 atoms): 2,622 to 7,205 s each on 32 vCPUs (AMD EPYC, Intel Xeon).", "search for a defect's site with the learned potential PET-MAD (199 atoms): 247 s on 32 vCPUs (Intel Xeon).", "r²SCAN+rVV10 single point of a capacitor in VASP, with Bader charges by critic2, 2 runs (199 atoms): 1,718 to 1,834 s each on 32 vCPUs (AMD EPYC, Intel Xeon).", "PBEsol, LDA, RPBE single points of a capacitor in VASP, 2 runs (199 atoms): 1,828 to 2,225 s each on 32 vCPUs (AMD EPYC).", "PBEsol single point of a capacitor in VASP, 2 runs (199 atoms): 1,929 to 1,970 s each on 32 vCPUs (Intel Xeon).", "r²SCAN+rVV10 single point of a capacitor with spin in VASP, 2 runs (199 atoms): 3,321 to 4,851 s each on 32 vCPUs (AMD EPYC, Intel Xeon).", "TASK single point of a capacitor in VASP (199 atoms): 1,327 s on 32 vCPUs (AMD EPYC).", "r²SCAN+rVV10 band edges and Berry phase of a crystal that repeats the film's middle in VASP (12 atoms): 67 s on 32 vCPUs (AMD EPYC)."]}